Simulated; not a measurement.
{"formula": "Ba7Ta2Nb4O21", "space_group": "R-3m", "property": "a calculation that gave no result", "of": {"calculation": "the phonons' Boltzmann equation", "settings": {"functional": "r2SCAN", "temperature": 300, "grain": 100}}, "method": {"name": "the phonons' Boltzmann equation, for the crystal as relaxed in r²SCAN", "program": "dft"}, "notes": ["The remaining notes are on the crystal's structure and ground state.", "Without a U, r²SCAN can turn an insulating oxide or halide with moments into a metal.", "r²SCAN can give a metal moments that are too large, or that the real one lacks, and can choose the wrong order."], "caution": "The crystal's structure or ground state is in some doubt; see the notes after the results.", "structure": {"cell": {"a": 5.805, "c": 49.665}, "sites": [["Ba", "3a", 0, 0, 0], ["Ba", "6c", 0, 0, 0.1498], ["Ba", "6c", 0, 0, 0.2355], ["Ba", "6c", 0, 0, 0.3819], ["Ta", "6c", 0, 0, 0.0722], ["Nb", "6c", 0, 0, 0.31], ["Nb", "6c", 0, 0, 0.4562], ["O", "9e", 0.5, 0, 0], ["O", "18h", 0.1634, 0.8366, 0.4731], ["O", "18h", 0.1644, 0.8356, 0.0931], ["O", "18h", 0.1642, 0.8358, 0.953]], "relaxed_in": "r²SCAN", "starting_structure": "a guess, made by putting other elements into another crystal's structure, and relaxing or resizing it with learned potentials"}, "ground_state": {"method": "r²SCAN", "program": "dft", "energy_above_hull_meV_per_atom": 5, "magnetic_order": "ferromagnetic", "kind_of_order_is_decided_in_this_method": false}, "notes_on_the_results": {"notes": ["The conductivity isn't settled, since in 2 of the first 2 pairs of displaced supercells the electrons settled with other magnetic moments than the crystal's at rest. The supercells have other k-points and another smearing than the ground state, which can change a metal's moments too.", "The remaining notes are on the crystal's structure and ground state.", "The magnetic order is undecided, since the lowest states are too close to rank with confidence.", "The ground state's Fermi level lies about 0.6 eV above a gap of about 2.6 eV, with 2 electrons between them for every 34 atoms."]}, "run_times": {"this_calculation": ["Drawing of randomly displaced supercells: 3 s on 4 vCPUs (Intel Xeon).", "r²SCAN single point, 4 runs (spin-polarised): from 2.5 min (102 atoms, 18 k-points) to 5.5 min (170 atoms, 10 k-points) on 16 vCPUs, summing to 17 min.", "Together these used 4.5 vCPU-hours."]}}